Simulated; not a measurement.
{"title": "Ordered monolayers of R–COOH (R = octyl) on bare rutile TiO₂(110)", "method": "Plane-wave PAW DFT in VASP 6.6.1, at 0 K with no vibrations. rev-vdW-DF2 relaxed the structures, and r²SCAN+rVV10, optB88-vdW and BEEF-vdW are single points on those. The three vdW-DFs use VASP's recommended PAW datasets at 500 eV, and r²SCAN+rVV10 harder ones at 600 eV. The single points have real-space projectors, a dipole correction and on a metal a finer mesh of k-points than the relaxations. Smearing is Gaussian, of 0.15 eV on a metal and otherwise 0.03, and energies are extrapolated to none. At each density, rigid molecules with extended chains were packed from random starts, the learned potential PET-MAD-S with D3 relaxed and varied the best of those, and DFT relaxed the lowest few. The free molecule is the lowest of up to four conformers, with its chain extended. A second search on the potential began from the lowest arrangements of the heads and their protons that it had found with ethyl tails.", "known_errors": "This kind of calculation missed our marks against measured monolayers, each of which was compared at its measured density, or else at the one with the lowest energy per molecule. For 33 layers the change of work function was off by 0.5 to 0.6 eV (69 to 87%, by the functional), mostly too negative, which is about as poor as guessing one value. Only 8 of those were measured from a clean face, and there rev-vdW-DF2 was off by 0.4 eV (56%). The tilts of 22 were off by 23° (109%), mostly too large. The thicknesses of 13 were off by 18%, and the densities of 18 by 19%, both mostly too small. The energies are unchecked. A second, harder search of 55 random layers found a packing over 0.1 eV lower for 3 of them, by up to 0.3 eV (16%). It moved their changes of work function, which depend strongly on the packing, by about 0.14 eV (12%) on average, and by up to 1.6 eV. Finer k-points moved 16 layers' energies by at most 0.02 eV (0.3% on average). The layer is a perfect crystal with at most three molecules in its cell, on a flat face. So small a cell can space the heads unevenly, which overstates a layer's crowding. A real layer has disordered chains, domains and pinholes, and may rebuild the face, as thiolates do on Cu, Ag and Au by binding adatoms. The search started from the stated form of the head, with acidic protons free to move, so another form may be lower. No barrier to forming the layer, or to its falling apart, was calculated. The energies leave out the entropy that a gas loses on binding, and any solvent, so they don't by themselves say which density forms. ", "face": {"name": "bare rutile TiO₂(110)", "made": "The slab was cut from the bulk crystal, with 3 trilayers, of which the lowest is held. Its back has split water, which stands in for the crystal below. It keeps the lattice constants of r²SCAN+rVV10, and was relaxed again in each layer's own cell.", "caveat": "Binding on this face swings with the number of layers. On the bare slab, split water is bound about 0.1 eV (8%) more strongly than the mean for six and seven layers, and NH₃ within 2% of it. The slab's highest filled level lies in its lower half, about 0.3 eV inside the upper half's gap."}, "molecule": {"formula": "C₉H₁₈O₂", "smiles": "OC(=O)CCCCCCCC", "R": "octyl"}, "equation": "R–COOH → RCOO* + H*", "notation": "* marks what is on the face, and a negative energy is downhill from the clean face and the gas. The H* is on one of the face's anions. A tilt is from the face's normal, and the thickness runs from the clean face's highest atom to each molecule's highest, both other than H, and is averaged over the cell's molecules. The change of work function is that of the vacuum level over the face, against that under the slab. It leaves out band bending.", "layers": [{"molecules_per_nm²": 5.23, "area_per_molecule_Å²": 19.1, "molecules_in_the_cell": 2, "k_points": "3×3", "energy_of_the_equation_per_molecule_eV": {"rev-vdW-DF2": -1.93, "r²SCAN+rVV10": -2.06, "optB88-vdW": -2.32, "BEEF-vdW": -1.43}, "energy_per_area_in_rev-vdW-DF2_eV_per_nm²": -10.1, "change_of_work_function_eV": {"rev-vdW-DF2": -2.0, "r²SCAN+rVV10": -2.04, "optB88-vdW": -1.99, "BEEF-vdW": -1.92}, "tilt_of_each_tail_degrees": [28, 29], "thickness_Å": 11.3, "gauche_bonds_within_the_cell's_tails": 0, "each_molecule's_bonds_to_the_face_Å": ["O–Ti 2.05, O–Ti 2.07", "none"], "packings_relaxed_with_the_potential": 476, "DFT's_other_packings_above_it_eV_per_molecule": [0.12, 0.29], "notes_on_the_results": {"doubts": ["Not every molecule has a bond to the face, going by distances.", "Protons moved as it relaxed. In each cell the molecules have given 1 to the face, where by the equation they give 2. The values are of the relaxed structure."]}}, {"molecules_per_nm²": 3.49, "area_per_molecule_Å²": 28.7, "molecules_in_the_cell": 2, "k_points": "2×3", "energy_of_the_equation_per_molecule_eV": {"rev-vdW-DF2": -2.18, "r²SCAN+rVV10": -2.36, "optB88-vdW": -2.56, "BEEF-vdW": -1.7}, "energy_per_area_in_rev-vdW-DF2_eV_per_nm²": -7.6, "change_of_work_function_eV": {"rev-vdW-DF2": -1.36, "r²SCAN+rVV10": -1.38, "optB88-vdW": -1.35, "BEEF-vdW": -1.26}, "tilt_of_each_tail_degrees": [51, 52], "thickness_Å": 8.0, "gauche_bonds_within_the_cell's_tails": 0, "each_molecule's_bonds_to_the_face_Å": ["O–Ti 2.04, O–Ti 2.06", "O–Ti 2.10"], "packings_relaxed_with_the_potential": 476, "DFT's_other_packings_above_it_eV_per_molecule": [0.02, 0.02]}, {"molecules_per_nm²": 2.61, "area_per_molecule_Å²": 38.3, "molecules_in_the_cell": 1, "k_points": "3×3", "energy_of_the_equation_per_molecule_eV": {"rev-vdW-DF2": -2.21, "r²SCAN+rVV10": -2.44, "optB88-vdW": -2.57, "BEEF-vdW": -1.74}, "energy_per_area_in_rev-vdW-DF2_eV_per_nm²": -5.8, "change_of_work_function_eV": {"rev-vdW-DF2": -1.42, "r²SCAN+rVV10": -1.45, "optB88-vdW": -1.42, "BEEF-vdW": -1.33}, "tilt_of_each_tail_degrees": [62], "thickness_Å": 6.6, "gauche_bonds_within_the_cell's_tails": 0, "each_molecule's_bonds_to_the_face_Å": ["O–Ti 2.05, O–Ti 2.11"], "packings_relaxed_with_the_potential": 223, "DFT's_other_packings_above_it_eV_per_molecule": [0.0, 0.01]}], "between_the_densities": {"molecules_per_nm²_with_the_lowest_energy_per_molecule": {"rev-vdW-DF2": 2.61, "r²SCAN+rVV10": 2.61, "optB88-vdW": 2.61, "BEEF-vdW": 2.61}, "one_density_is_within_0.05_eV_of_the_lowest_in_every_method": true, "energy_of_each_added_molecule_eV": {"from 2.61 to 3.49 per nm²": {"rev-vdW-DF2": -2.1, "r²SCAN+rVV10": -2.1, "optB88-vdW": -2.5, "BEEF-vdW": -1.6}, "from 3.49 to 5.23 per nm²": {"rev-vdW-DF2": -1.4, "r²SCAN+rVV10": -1.4, "optB88-vdW": -1.8, "BEEF-vdW": -0.9}}, "note": "An added molecule's energy is a small difference between two layers, which magnifies their errors several times."}, "structure_of_one_layer": {"molecules_per_nm²": 3.49, "cell_Å": [[-8.591, 1.743, 0.0], [1.449, -6.973, 0.0], [0.0, 0.0, 42.0]], "atoms_Å": ["O -8.49 1.58 1.39 held", "H -6.45 -4.73 1.00 held", "O -4.30 0.87 2.00 held", "H -3.32 -5.46 1.43 held", "Ti -4.76 -3.49 3.27 held", "Ti -1.66 -5.23 3.27 held", "O -1.94 0.15 3.27 held", "O -2.82 -3.64 3.27 held", "O -4.30 0.87 4.54 held", "O -8.58 1.75 5.31", "Ti -4.29 0.87 6.61", "Ti -3.56 -2.62 6.57", "O -2.40 -4.21 6.54", "O -0.89 -6.25 6.57", "O -8.57 1.73 7.89", "O -4.31 0.90 8.54", "Ti -8.60 1.78 9.79", "Ti -1.74 -5.23 9.90", "O -1.95 0.16 9.83", "O -2.80 -3.63 9.81", "O -4.29 0.88 11.08", "O -4.66 -3.65 1.39 held", "H -4.07 -2.98 1.00 held", "O -0.47 -4.36 2.00 held", "H -0.94 -3.72 1.43 held", "Ti -2.38 -1.74 3.27 held", "Ti 0.72 -3.49 3.27 held", "O -6.70 -3.33 3.27 held", "O -0.44 -1.90 3.27 held", "O -0.47 -4.36 4.54 held", "O -4.75 -3.49 5.31", "Ti -0.46 -4.37 6.61", "Ti -1.18 -0.89 6.53", "O -0.01 -2.46 6.53", "O -7.10 -2.77 6.56", "O -4.74 -3.51 7.87", "O -0.46 -4.31 8.53", "Ti -4.76 -3.48 9.81", "Ti -7.85 -1.70 9.77", "O -6.68 -3.29 9.84", "O -0.46 -1.87 9.97", "O -0.40 -4.42 11.15", "O -2.28 -1.90 1.39 held", "H -1.69 -1.24 1.00 held", "O -6.68 -0.87 2.00 held", "H -7.15 -0.23 1.43 held", "Ti 0.00 0.00 3.27 held", "Ti -5.49 0.00 3.27 held", "O -4.32 -1.59 3.27 held", "O -5.20 -5.38 3.27 held", "O -6.68 -0.87 4.54 held", "O -2.37 -1.74 5.31", "Ti -6.67 -0.86 6.58", "Ti -5.94 -4.34 6.54", "O -6.23 1.02 6.54", "O -4.73 -1.03 6.56", "O -2.36 -1.75 7.86", "O -6.70 -0.84 8.53", "Ti -2.39 -1.71 9.81", "Ti -5.44 0.02 9.95", "O -4.34 -1.57 9.77", "O -5.23 -5.35 9.96", "O -6.70 -0.85 11.12", "O -2.69 -1.88 11.82", "C -3.65 -2.48 12.42", "O -4.51 -3.23 11.84", "C -3.79 -2.22 13.90", "C -4.25 -0.76 14.11", "C -4.34 -0.38 15.58", "C -4.72 1.09 15.78", "C -4.80 1.51 17.25", "C -5.16 2.98 17.45", "C -5.20 3.40 18.91", "C -5.56 4.88 19.10", "H -4.52 -2.93 14.33", "H -2.81 -2.38 14.38", "H -3.54 -0.09 13.59", "H -5.23 -0.61 13.62", "H -3.37 -0.57 16.08", "H -5.09 -1.02 16.09", "H -5.69 1.28 15.28", "H -3.99 1.73 15.25", "H -5.55 0.88 17.77", "H -3.83 1.30 17.74", "H -4.42 3.61 16.91", "H -6.14 3.19 16.97", "H -5.93 2.77 19.45", "H -4.22 3.20 19.38", "H -6.56 5.10 18.69", "H -4.84 5.53 18.59", "H -5.57 5.16 20.17", "O -7.65 0.43 12.97", "C -8.38 1.47 12.93", "O -8.80 2.04 11.86", "C -8.78 2.05 14.27", "C -9.24 3.50 14.31", "C -9.38 3.97 15.76", "C -9.80 5.44 15.92", "C -9.87 5.85 17.39", "C -10.23 7.32 17.61", "C -10.29 7.72 19.09", "C -10.67 9.18 19.29", "H -9.58 1.38 14.66", "H -7.92 1.90 14.94", "H -8.52 4.14 13.77", "H -10.21 3.62 13.79", "H -8.41 3.82 16.28", "H -10.11 3.33 16.28", "H -10.78 5.60 15.43", "H -9.08 6.09 15.37", "H -10.60 5.21 17.92", "H -8.89 5.65 17.87", "H -9.50 7.96 17.09", "H -11.21 7.53 17.14", "H -11.01 7.07 19.61", "H -9.30 7.52 19.55", "H -11.66 9.40 18.86", "H -9.94 9.85 18.80", "H -10.70 9.45 20.36", "H 0.12 -5.09 11.67", "H -7.18 -0.23 11.92"]}, "run_times": ["rev-vdW-DF2 relaxation of a molecule in VASP, with the learned potential PET-MAD-S choosing the steps, 2 runs (29 atoms): 282 to 550 s each on 32 vCPUs (AMD EPYC, Intel Xeon).", "single points of a molecule in VASP, in rev-vdW-DF2, optB88-vdW, BEEF-vdW (29 atoms): 417 s on 32 vCPUs (AMD EPYC).", "single points of a molecule in VASP, in r²SCAN+rVV10 (29 atoms): 352 s on 32 vCPUs (AMD EPYC).", "search over packings with the learned potential PET-MAD-S and D3, 12 runs (64 to 121 atoms): 691 to 1,411 s each on 32 vCPUs (AMD EPYC).", "rev-vdW-DF2 relaxation in VASP, with the learned potential PET-MAD-S choosing the steps, 12 runs (63 to 121 atoms): 377 to 1,985 s each on 32 vCPUs (AMD EPYC, Intel Xeon).", "rev-vdW-DF2 relaxation in VASP, with the learned potential PET-MAD-S choosing the steps, 4 runs (42 atoms): 548 to 993 s each on 16 vCPUs (AMD EPYC).", "single points in VASP, in rev-vdW-DF2, optB88-vdW, BEEF-vdW, 4 runs (63 to 121 atoms): 434 to 1,271 s each on 32 vCPUs (AMD EPYC).", "single points in VASP, in r²SCAN+rVV10, 5 runs (42 to 121 atoms): 645 to 2,686 s each on 32 vCPUs (AMD EPYC, Intel Xeon).", "single points in VASP, in rev-vdW-DF2, with spin, 3 runs (71 to 121 atoms): 684 to 998 s each on 32 vCPUs (AMD EPYC, Intel Xeon).", "single points in VASP, in rev-vdW-DF2, optB88-vdW, BEEF-vdW (42 atoms): 627 s on 16 vCPUs (AMD EPYC).", "search over packings with the learned potential PET-MAD-S and D3, 6 runs (53 to 71 atoms): 231 to 565 s each on 16 vCPUs (AMD EPYC, Intel Xeon)."]}